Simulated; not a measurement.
{"series": "On amorphous SiO₂ with 1.4 free OH per nm², MCl₃ converts the oxide: one Si atom leaves with Cl ligands, and the rest of the reagent stays", "what_changes": "the central atom M", "about": "These values are gathered from the members' own records, and the series may have further members that aren't given here. A pair of members is compared in the methods that have both. The methods disagree on it if two put it in opposite orders, each by more than any stated margin, and it's otherwise too close to tell if one is within that margin. Signs are counted likewise. A percentage is null where the mean size is within the margin. Agreement between methods doesn't show that they're right.", "quantities": [{"quantity": "the energy of the conversion, in eV", "methods_and_checks": ["A model of a step in thermal atomic layer etching. Materials and reagents are varied systematically, so this pair needn't be a known or workable etch. Each value is the energy of its equation's right side less the left, so a large positive one is a very unfavourable step. What isn't in square brackets is a gas. Each gas is the one written molecule, though some would condense or form dimers, as those of Al and Ga do strongly. A conversion counts from the free reagent and the bare surface, so it includes the binding of all that stays. The merely adsorbed reagent may lie far lower, so a negative value doesn't show that the oxide is etched. Plane-wave PAW DFT, with no zero-point terms. Learned potentials proposed the structures, r²SCAN+rVV10 converged them, and any other method is a single point on those. RPBE has no dispersion term, so can put a state that dispersion binds, as it does a large adsorbed molecule, far too high. This sort of step hasn't been checked against measurements on surfaces. With two or more ligands on the atom, one search alone can miss a far lower form. "], "members": [{"member": "Al", "note": "[surface] + 2 AlCl₃ → [converted surface, 2 Cl] + SiCl₄. In the converted surface, 1 of the surface's own O has changed site. That state's energy includes this, on which the methods can differ much. By a learned potential, the surface with 2 Al in place of its Si atom, and 2 Cl adsorbed is metastable by about 1.2 eV. The reacting Si is in a strained three-membered ring, so it's probably more reactive than most of a silica surface. The whole face can rebuild to a lower form. Its own record lists a doubt.", "r²SCAN+rVV10": -2.56, "HSE06-D3(BJ)": -2.61, "rev-vdW-DF2": -2.24, "RPBE": -1.28, "ωB97M-V": -2.42}, {"member": "B", "note": "[surface] + 2 BCl₃ → [converted surface, 2 Cl] + SiCl₄. In the converted surface, 1 of the surface's own O has changed site. That state's energy includes this, on which the methods can differ much. By a learned potential, the surface with 2 B in place of its Si atom, and 2 Cl adsorbed is metastable by about 1.5 eV. The reacting Si is in a strained three-membered ring, so it's probably more reactive than most of a silica surface. The whole face can rebuild to a lower form. Its own record lists a doubt. ", "r²SCAN+rVV10": -2.91, "HSE06-D3(BJ)": -2.96, "rev-vdW-DF2": -2.66, "RPBE": -2.02, "ωB97M-V": -2.94}, {"member": "Ga", "note": "[surface] + 2 GaCl₃ → [converted surface, 2 Cl] + SiCl₄. In the converted surface, 1 of the surface's own O has changed site. That state's energy includes this, on which the methods can differ much. By a learned potential, the surface with 2 Ga in place of its Si atom, and 2 Cl adsorbed is metastable by about 0.8 eV. The reacting Si is in a strained three-membered ring, so it's probably more reactive than most of a silica surface. The whole face can rebuild to a lower form. Its own record lists a doubt.", "r²SCAN+rVV10": -0.43, "HSE06-D3(BJ)": -0.4, "rev-vdW-DF2": -0.01, "RPBE": 0.94, "ωB97M-V": -0.24}], "agreement": {"margin": 0.03, "all methods but RPBE": {"on_each_member's_sign": {"agree": 2, "disagree": 0, "too_close_to_tell": 1}, "on_each_pair's_order": {"agree": 3, "disagree": 0}}, "all methods": {"on_each_member's_sign": {"agree": 2, "disagree": 1}, "on_each_pair's_order": {"agree": 3, "disagree": 0}}, "HSE06-D3(BJ) against r²SCAN+rVV10": {"on_each_member's_sign": {"agree": 3, "disagree": 0}, "on_each_pair's_order": {"agree": 3, "disagree": 0}, "mean_difference": -0.0233, "mean_absolute_difference_as_percent_of_the_mean_size": 2.2, "mean_absolute_difference_in_changes_between_members_as_percent_of_their_mean_size": 3.2}, "rev-vdW-DF2 against r²SCAN+rVV10": {"on_each_member's_sign": {"agree": 2, "disagree": 0, "too_close_to_tell": 1}, "on_each_pair's_order": {"agree": 3, "disagree": 0}, "mean_difference": 0.33, "mean_absolute_difference_as_percent_of_the_mean_size": 16.8, "mean_absolute_difference_in_changes_between_members_as_percent_of_their_mean_size": 6.9}, "ωB97M-V against r²SCAN+rVV10": {"on_each_member's_sign": {"agree": 3, "disagree": 0}, "on_each_pair's_order": {"agree": 3, "disagree": 0}, "mean_difference": 0.1, "mean_absolute_difference_as_percent_of_the_mean_size": 6.1, "mean_absolute_difference_in_changes_between_members_as_percent_of_their_mean_size": 8.9}, "RPBE against r²SCAN+rVV10": {"on_each_member's_sign": {"agree": 2, "disagree": 1}, "on_each_pair's_order": {"agree": 3, "disagree": 0}, "mean_difference": 1.18, "mean_absolute_difference_as_percent_of_the_mean_size": 60.0, "mean_absolute_difference_in_changes_between_members_as_percent_of_their_mean_size": 19.4}}}]}